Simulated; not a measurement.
{"reaction": "BBr3 + TiCl4 → BBr2Cl + TiBrCl3", "what": "Exchange of ligands in the gas: Br on B changes places with Cl on the Ti of TiCl4.", "about": "One reaction of two uncharged molecules in the gas. The first is a precursor for atomic layer or chemical vapour deposition, a fragment of one or the product of its earlier exchanges, and the other a co-reactant, etchant, by-product or radical that it may meet. Such reactions run where doses overlap, and are only analogues of those on a surface. The reaction was listed by rule, so the same pair may react faster in another way, and its molecules may never have been made. Each is taken as a monomer, though some, such as BH3 and many of Al's, dimerise. Formulas show which atoms are joined, and no multiple bonds.", "method": {"program": "PySCF 2.15.1, in Gaussian basis sets with density fitting. Elements beyond Kr have scalar-relativistic core potentials, and lighter ones no relativity.", "search": "The learned potential OrbMol-v2 searched each molecule's shapes, conformers and spins. It sought the path from random guesses with the bonds half made, and by drawing the free molecules together, and followed each saddle down on both sides. Isomers of one complex are taken to interconvert freely.", "structures": "The lowest few forms of each molecule and the lowest path's saddles were relaxed in ωB97X-D3(BJ), in def2-TZVP with def2-SVP on C and H. So were that path's intermediates, and the reactants' complex and the deepest one where the potential binds them by over 34 kJ/mol, in one whole spin. That functional also gave the harmonic vibrations (by finite differences), the dipoles, the Mayer bond orders and the Hirshfeld charges, whose free atoms are spherical, spin-restricted Hartree–Fock ones.", "energies": "Single points on those structures in def2-TZVPD, with no counterpoise correction. ωB97M-V is the main method, and each molecule has the spin that is lowest in it. Open shells are unrestricted, and so is a singlet saddle, pair's complex or molecule with a partly filled d shell, where ωB97X-D3(BJ) finds that lower. Those states were tested for stability only in that functional, from which the others start. The d⁰ molecules of Cr, Ru and Os were tested too, unless a doubt says otherwise, but are taken as open shells only where all four functionals prefer that by 8 kJ/mol or more, since exact exchange favours it. Other singlet molecules are restricted and untested. r²SCAN has no exact exchange, and usually puts barriers too low. Spin–orbit coupling is left out, but for the levels of free O, OH and halogen atoms, which are from separate first-order PBE0 runs in our DFT code.", "CCSD(T)": "On restricted Hartree–Fock orbitals with a frozen core, in def2-TZVPP, plus MP2's change on going to def2-QZVPP. It isn't extrapolated to a complete basis. Transition metals' outer s and p shells, and the d shells of Ga to Br and In to I, are correlated in these valence bases with no counterpoise correction, which overbinds their saddles and complexes (by up to 26 kJ/mol, or 39%, in a few tests in MP2).", "thermal_terms": "Ideal gases at 1 bar, of rigid rotors with unscaled harmonic vibrations, each in one conformer. The entropy of modes under about 100 cm⁻¹ is damped by Grimme's formula. All the methods share these terms.", "rates": "Transition-state theory from the free reactants over each saddle, with Eckart's tunnelling. That is in series with their meeting, as hard spheres 5 Å across, and with the products' parting, by detailed balance with such a meeting (or for a single product, with its falling apart at kT/h). They're forward rates, in the limit of high pressure, with any complex in a steady state. An error of 10 kJ/mol changes one eightfold at 300 °C. The shared entropies' error can be tenfold too, and isn't in the spread."}, "known_errors": ["Against measurements on small molecules, ωB97M-V missed three of our five marks. Its reaction enthalpies are off by 7 kJ/mol on average (8%) in 27 cases with no transition metal, which passed, and by 20 (24%) in 14 with one, which missed. Its 16 rates of abstraction are off threefold on average, which passed. Its 12 other rates are off twentyfold, and their changes between like cases by 106%, which missed. The worst are its only two of transition metals: Ti(NMe2)4 with NH3 is ten million times too slow, for no known reason, and Fe(CO)4 with H2, which changes spin, 20,000 times too fast. Its 20 activation energies are off by 7 kJ/mol (42%), which missed. In that order CCSD(T), which lacks that Ti case, is off by 6%, 16%, elevenfold, eightfold and 21%. Four more cases have no calculated rate. Nearly all the rates are of silanes and germanes, and none is of Mo, W, Ru, Rh or Ir, nor of an exchange between centres, a silylation, an addition to an oxo or a transfer of O.", "In 47 random cases with a rate, most of them small, a separate search from other random starts gave one over ten times higher in 1 (2%), by 300,000 times, and over ten times lower in 2.", "DFT refines only the potential's lowest saddle for a stage, unless that fails. "], "molecules": {"BBr3": {"spin": "singlet", "reacting_bonds": ["B–Br 1.89 Å, order 1.38"], "charges_e": ["B +0.09"], "dipole_D": 0.0, "symmetry_number": 6}, "TiCl4": {"spin": "singlet", "reacting_bonds": ["Ti–Cl 2.16 Å, order 1.20"], "dipole_D": 0.0, "symmetry_number": 12}, "BBr2Cl": {"spin": "singlet", "reacting_bonds": ["B–Cl 1.73 Å, order 1.36"], "charges_e": ["B +0.11"], "dipole_D": 0.04, "symmetry_number": 2}, "TiBrCl3": {"spin": "singlet", "reacting_bonds": ["Ti–Br 2.30 Å, order 1.21"], "dipole_D": 0.17, "symmetry_number": 3}}, "reaction_enthalpy_at_298_K_kJ_mol": {"ωB97M-V": -10.8, "PW6B95-D3(BJ)": -12.4, "PBE0-D3(BJ)": -11.5, "r²SCAN-D4": -11.5, "CCSD(T)": -11.5, "range": "1.6 kJ/mol, 14% of their mean size", "signs": "agree"}, "of_which_zero_point_kJ_mol": 0.5, "reaction_entropy_at_298_K_J_mol_K": 19.2, "ωB97M-V_reaction_free_energy_at_1_bar_kJ_mol": {"100 °C": -17.9, "200 °C": -19.6, "300 °C": -21.3, "400 °C": -23.0}, "paths": [{"whole_spin": "singlet", "tries": 192, "path": "The lowest found. A lower one may exist.", "stages": [{"saddle_between": "the reactants' complex and an intermediate with both the old and the new bonds, by descents in DFT", "imaginary_mode_cm-1": "176i", "enthalpy_over_the_free_reactants_at_298_K_kJ_mol": {"ωB97M-V": 33.5, "PW6B95-D3(BJ)": 29.5, "PBE0-D3(BJ)": 28.5, "r²SCAN-D4": 36.4, "CCSD(T)": 33.5, "range": "7.9 kJ/mol, 24% of their mean size", "signs": "agree"}, "of_which_zero_point_kJ_mol": 0.4, "entropy_at_298_K_J_mol_K": -160.3, "parting": ["B–Br 1.97 Å, order 1.06", "Ti–Cl 2.27 Å, order 0.90"], "forming": ["B–Cl 2.37 Å, order 0.38", "Ti–Br 2.84 Å, order 0.38"], "charge_on_the_first_reactants_atoms_e": 0.01, "structure_Å": "Br 0.00 0.00 0.00; B -0.16 0.64 -1.86; Br 1.17 0.03 -3.08; Br -1.93 0.99 -2.48; Ti -0.01 2.72 0.84; Cl 0.22 4.84 1.18; Cl 0.61 2.82 -1.34; Cl -2.11 2.45 1.21; Cl 1.26 1.95 2.42"}, {"saddle_between": "an intermediate with both the old and the new bonds and the products' complex, by descents in DFT", "imaginary_mode_cm-1": "115i", "enthalpy_over_the_free_reactants_at_298_K_kJ_mol": {"ωB97M-V": 25.0, "PW6B95-D3(BJ)": 19.9, "PBE0-D3(BJ)": 18.5, "r²SCAN-D4": 26.5, "CCSD(T)": 24.6, "range": "8.0 kJ/mol, 35% of their mean size", "signs": "agree"}, "of_which_zero_point_kJ_mol": 0.9, "entropy_at_298_K_J_mol_K": -162.5, "parting": ["B–Br 2.44 Å, order 0.45", "Ti–Cl 2.70 Å, order 0.37"], "forming": ["B–Cl 1.82 Å, order 1.03", "Ti–Br 2.43 Å, order 0.90"], "charge_on_the_first_reactants_atoms_e": -0.06, "structure_Å": "Br 0.00 0.00 0.00; B -1.19 0.32 -1.47; Br 0.06 1.91 -2.84; Br -1.56 -1.11 -2.69; Ti -1.16 3.69 -1.73; Cl -2.57 1.46 -1.15; Cl -3.10 4.40 -2.38; Cl 0.11 5.24 -2.52; Cl -0.83 3.88 0.38"}], "lowest_complexes_found": [{"what": "an intermediate with both the old and the new bonds", "enthalpy_over_the_free_reactants_at_298_K_kJ_mol": {"ωB97M-V": 16.6, "PW6B95-D3(BJ)": 4.8, "PBE0-D3(BJ)": 9.9, "r²SCAN-D4": 25.9, "range": "21.1 kJ/mol, 148% of their mean size", "signs": "agree"}, "entropy_at_298_K_J_mol_K": -169.7, "parting": ["B–Br 2.04 Å, order 0.96", "Ti–Cl 2.61 Å, order 0.44"], "forming": ["B–Cl 1.86 Å, order 1.01", "Ti–Br 2.70 Å, order 0.50"], "other_bonds_between_the_two": ["Br–Ti 2.71 Å, order 0.50"], "charge_on_the_first_reactants_atoms_e": 0.01}]}], "rates": {"°C": [100, 200, 300, 400], "log10_rate_constant_cm3_per_molecule_and_s": {"ωB97M-V": [-19.6, -18.6, -17.9, -17.4], "PW6B95-D3(BJ)": [-19.1, -18.1, -17.5, -17.1], "PBE0-D3(BJ)": [-18.9, -18.0, -17.4, -17.0], "r²SCAN-D4": [-20.0, -18.9, -18.2, -17.6], "CCSD(T)": [-19.6, -18.6, -17.9, -17.4], "range": [1.1, 0.9, 0.8, 0.6]}, "ωB97M-V_log10_chance_per_collision": [-10.0, -9.0, -8.3, -7.9], "ωB97M-V_limited_at_300_°C_by": "a saddle", "ωB97M-V_tunnelling_factor_at_the_highest_saddle": [1.0, 1.0, 1.0, 1.0]}, "run_times": ["search over shapes, conformers and spins, with the learned potential OrbMol-v2, 4 runs (4 to 5 atoms): 12 to 21 s each on 4 vCPUs (AMD EPYC, Intel Xeon).", "ωB97X-D3(BJ) relaxations and vibrations, and single points in four functionals, in PySCF, 4 runs (4 to 5 atoms): 113 to 191 s each on 8 vCPUs (AMD EPYC).", "search for a reaction's path, with the learned potential OrbMol-v2, 2 runs (9 atoms): 120 to 334 s each on 16 vCPUs (Intel Xeon).", "ωB97X-D3(BJ) saddle search and vibrations, and single points in four functionals, in PySCF, 2 runs (9 atoms): 3,484 to 5,386 s each on 16 vCPUs (AMD EPYC, Intel Xeon).", "ωB97X-D3(BJ) relaxation of a complex, its vibrations, and single points in four functionals, in PySCF (9 atoms): 1,828 s on 16 vCPUs (AMD EPYC).", "CCSD(T) in a triple-zeta basis, and MP2 in that and a quadruple-zeta one, in PySCF, 2 runs (9 atoms): 6,495 to 9,541 s each on 32 vCPUs (AMD EPYC, Intel Xeon).", "CCSD(T) in a triple-zeta basis, and MP2 in that and a quadruple-zeta one, in PySCF, 4 runs (4 to 5 atoms): 172 to 705 s each on 8 vCPUs (AMD EPYC)."]}